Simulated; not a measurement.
{"material": "Fd-3m Ca₂Ta₂O₇(110) on Pnma GeS(001)", "family": "junctions of semiconductors and insulators", "design": {"substrate": "GeS", "film": "Ca2Ta2O7", "fit": 1}, "method": "One abrupt interface between two stoichiometric slabs in vacuum, at 0 K, with the film strained to the substrate. Indices are on the axes of each space group's standard setting. Each crystal was relaxed beforehand in r²SCAN+rVV10 in VASP. The learned potential PET-MAD ranked its faces and endings, and with D3 chose the arrangement, and but for magnetic metals and some other magnets set the film's thinning and inner displacements and each slab's far face, which DFT holds as they are. r²SCAN+rVV10 in our DFT code (PAW, 480 eV, dipole correction) relaxed up to 6 Å on each side of the interface, and the same atoms of each slab alone, for up to three pairs of endings. The values are those of the pair with the highest work of separation less the cost of its two cuts, which is the potential's less what the bare slabs gain in DFT. Band edges are those of the unstrained bulk crystals in HSE06, plus any spin–orbit shift from r²SCAN in VASP, lined up by the atoms' potentials in each slab's middle, and followed to the interface along any field there.", "check_against_measurements": {"summary": "The valence offsets were compared with published measurements on 103 pairs, whatever face was measured, and the conduction offsets on 40, many of them derived from measured gaps. They were 0.91 and 0.93 eV off (root mean square). Half of the valence offsets were within 0.38 eV, but 19 missed by over 1 eV, and the worst by 3.9 eV. Sorted afterwards, those with a face that is said to be made neutral by a partly filled plane, or with a warning of a field, did no better than predicting no change, and those with a gap of over 6 eV were about 1.2 eV off. The work and the dipole are unchecked. About a fifth of the library was added after this comparison: most of its magnets, ordered alloys and semimetals, every crystal of over 24 atoms, and those with Pr, Nd or a noble gas.", "properties": {"valence offset": {"bar": "missed, with a mean error in a change of 0.92 eV, against a bar of 0.35 and 1.76 for predicting no change", "least_change_taken_as_resolved": "0.95 eV"}, "conduction offset": {"bar": "missed, with a mean error in a change of 0.70 eV, against a bar of 0.35 and 1.42 for predicting no change", "least_change_taken_as_resolved": "0.95 eV"}}}, "known_limit": "Our DFT code often warns that a k-mesh, which is shifted off Γ, lacks the crystal's symmetry. For 107 bulk crystals with that warning, the HSE06 gaps were within 0.1 eV of VASP's. Its effect on the slabs is untested.", "warnings": ["Nothing tests how far the two crystals would react in time, or whether this interface could be grown. Other faces, endings or oxygen contents can give very different values."], "caution": "Some of these results are doubtful; see the notes after them.", "substrate": {"formula": "GeS", "space_group": "Pnma", "lattice_lengths_A": [10.519, 3.602, 4.409], "face": "(001)", "cells_in_the_ending": 1, "outer_planes_before_relaxing": "Ge, S₂ at 1.6 Å, Ge at 2.2 Å", "on_the_relaxed_bare_face": "each element's outermost atom lies at a depth of 0.0 Å for Ge and 1.2 Å for S", "hse06_gap_eV": 1.69, "r2scan_rvv10_gap_without_spin_orbit_coupling_eV": 1.3, "spin_orbit_coupling_included": true, "bare_ionisation_energy_eV": 5.13, "bare_electron_affinity_eV": 3.44}, "film": {"formula": "Ca2Ta2O7", "space_group": "Fd-3m", "lattice_lengths_A": [10.412, 10.412, 10.412], "face": "(110)", "cells_in_the_ending": 1, "outer_planes_before_relaxing": "O₂, CaTa at 0.4 Å, O₂ at 0.8 Å, Ca₂Ta₂O₆ at 2.3 Å (the cut goes through a plane of O₄, and leaves it partly filled, with O₂)", "on_the_relaxed_bare_face": "each element's outermost atom lies at a depth of 0.0 Å for O, 0.5 Å for Ca and 0.5 Å for Ta", "note": "The lattice lengths are the unstrained crystal's, and the bare levels the strained film's.", "hse06_gap_eV": 3.71, "r2scan_rvv10_gap_without_spin_orbit_coupling_eV": 2.78, "spin_orbit_coupling_included": true, "bare_ionisation_energy_eV": 6.15, "bare_electron_affinity_eV": 2.44}, "fit": "1 cell of Ca₂Ta₂O₇(110) on 2 of GeS(001), with [1-10] along [010], in 75.8 Å² and 190 atoms; the film is strained by +1.0% and −2.1% in the plane and +0.3% along its normal", "values": {"valence_offset_eV": -1.84, "conduction_offset_eV": 0.18, "work_of_separation_J_per_m2": 0.78, "shortest_distance_across_A": 1.83, "interface_dipole_eV": -0.82, "alignment": "straddling (type I), with the lower conduction edge in GeS and the higher valence edge in GeS"}, "standard_errors": {}, "definitions": {"valence_offset_eV": "The film's valence edge less the substrate's.", "conduction_offset_eV": "The film's conduction edge less the substrate's.", "work_of_separation_J_per_m2": "The energy to part the interface into two relaxed slabs, with the film still strained.", "shortest_distance_across_A": "The shortest distance between an atom of the substrate and one of the film.", "interface_dipole_eV": "How far joining raises the film's levels against the substrate's, from where a common vacuum level puts them."}, "search": ["the learned potential PET-MAD, with D3's dispersion, relaxed 32 placings, and has a work of separation of 0.74 J/m² for this one", "GeS ends, before relaxing and in one cell of its face, in Ge, S₂ at 1.6 Å, Ge at 2.2 Å", "Ca₂Ta₂O₇ ends, before relaxing and in one cell of its face, in O₂, CaTa at 0.4 Å, O₂ at 0.8 Å, Ca₂Ta₂O₆ at 2.3 Å (the cut goes through a plane of O₄, and leaves it partly filled, with O₂)"], "other_endings": [], "bonding": "shortest distance across 1.83 Å (O–Ge, the film's atom first); contacts within 1.17 times their covalent radii and 0.7 Å of both atoms' shortest: O–Ge 2.6 per nm² at 1.83–2.04 Å, Ta–Ge 2.6 per nm² at 2.81–2.85 Å, Ca–Ge 1.3 per nm² at 2.92 Å, Ca–S 1.3 per nm² at 3.03 Å", "structure": {"cell_A": [[7.204, 0.0, 0.0], [0.0, 10.519, 0.0], [0.0, 0.0, 56.0]], "symbols": "Ge S S Ge Ge S S Ge Ge S S Ge Ge S S Ge Ge S S Ge Ge S S Ge Ge S S Ge Ge S S Ge Ge S S Ge Ge S S Ge Ge S S Ge Ge S S Ge Ge S S Ge Ge S S Ge Ge S S Ge Ge S S Ge Ge S S Ge Ge S S Ge Ge S S Ge Ge S S Ge O O Ca Ta O O Ca Ca Ta Ta O O O O O O O O O O Ca Ca Ta Ta O O O O Ca Ca Ta Ta O O O O O O O O O O Ca Ca Ta Ta O O O O Ca Ca Ta Ta O O O O O O O O O O Ca Ca Ta Ta O O O O Ca Ca Ta Ta O O O O O O O O O O Ca Ca Ta Ta O O O O Ca Ca Ta Ta O O O O O O O O Ca Ta O O", "substrate_atoms": 80, "positions_from_the_learned_potential_A": [[2.71, 0.47, 7.2], [0.91, 1.48, 8.47], [2.7, 8.92, 8.48], [0.9, 3.92, 8.96], [0.9, 9.25, 10.08], [2.7, 3.63, 10.54], [0.9, 6.89, 10.66], [2.71, 1.26, 11.27], [2.7, 6.58, 12.25], [0.91, 1.61, 12.85], [2.7, 8.92, 12.96], [0.9, 3.96, 13.51], [0.9, 9.22, 14.56], [2.7, 3.66, 15.1], [0.9, 6.85, 15.17], [2.7, 1.3, 15.71], [2.7, 6.56, 16.76], [0.9, 1.59, 17.31], [2.7, 8.92, 17.37], [0.9, 3.96, 17.92], [0.9, 9.22, 18.97], [2.7, 3.66, 19.51], [0.9, 6.85, 19.58], [2.7, 1.3, 20.12], [2.7, 6.56, 21.17], [0.9, 1.59, 21.72], [2.7, 8.92, 21.78], [0.9, 3.96, 22.33], [0.9, 9.22, 23.37], [2.7, 3.7, 23.93], [0.9, 6.84, 23.97], [2.68, 1.38, 24.75], [2.72, 6.49, 25.57], [0.92, 1.73, 26.36], [2.76, 8.9, 26.1], [0.84, 4.19, 26.97], [0.94, 9.05, 27.61], [2.64, 4.02, 28.65], [0.82, 6.84, 28.21], [2.63, 6.25, 29.46], [6.31, 0.47, 7.2], [4.51, 1.48, 8.47], [6.31, 8.92, 8.48], [4.5, 3.92, 8.96], [4.5, 9.25, 10.08], [6.3, 3.63, 10.54], [4.5, 6.89, 10.66], [6.31, 1.26, 11.27], [6.31, 6.58, 12.25], [4.51, 1.61, 12.85], [6.3, 8.92, 12.96], [4.5, 3.96, 13.51], [4.5, 9.22, 14.56], [6.3, 3.66, 15.1], [4.5, 6.85, 15.17], [6.3, 1.3, 15.71], [6.3, 6.56, 16.76], [4.5, 1.59, 17.31], [6.3, 8.92, 17.37], [4.5, 3.96, 17.92], [4.5, 9.22, 18.97], [6.3, 3.66, 19.51], [4.5, 6.85, 19.58], [6.3, 1.3, 20.12], [6.3, 6.56, 21.17], [4.5, 1.59, 21.72], [6.3, 8.92, 21.78], [4.5, 3.96, 22.33], [4.5, 9.22, 23.37], [6.3, 3.69, 23.94], [4.51, 6.83, 23.95], [6.31, 1.38, 24.79], [6.3, 6.45, 25.52], [4.47, 1.69, 26.34], [6.3, 8.87, 26.13], [4.48, 4.09, 26.97], [4.53, 9.0, 27.69], [6.28, 3.7, 28.51], [4.53, 6.79, 28.25], [6.03, 5.16, 30.44], [3.16, 1.01, 48.79], [6.15, 1.01, 48.8], [1.05, 10.42, 48.3], [4.66, 0.07, 48.28], [6.01, 8.98, 48.01], [3.3, 8.98, 48.01], [6.5, 2.57, 46.67], [2.81, 2.57, 46.67], [6.37, 7.89, 46.5], [2.94, 7.89, 46.5], [1.05, 1.05, 46.51], [4.65, 3.59, 46.33], [4.66, 7.0, 46.67], [1.05, 8.0, 46.98], [4.66, 0.6, 46.48], [1.05, 4.22, 46.53], [6.11, 9.11, 45.12], [6.83, 6.41, 45.28], [2.48, 6.41, 45.28], [3.2, 9.11, 45.12], [4.65, 5.11, 44.76], [1.05, 0.06, 44.55], [4.65, 10.51, 44.62], [1.05, 5.07, 44.9], [3.23, 1.17, 44.25], [2.44, 3.82, 44.24], [6.87, 3.82, 44.24], [6.08, 1.17, 44.25], [2.85, 7.81, 42.85], [6.46, 7.81, 42.85], [2.85, 2.55, 42.85], [6.46, 2.55, 42.85], [4.66, 6.48, 42.85], [1.05, 9.14, 42.85], [1.05, 1.81, 42.85], [4.65, 3.3, 42.85], [1.06, 5.9, 42.85], [4.65, 9.73, 42.85], [2.45, 3.86, 41.43], [3.26, 1.24, 41.43], [6.05, 1.24, 41.43], [6.86, 3.86, 41.43], [1.05, 10.45, 41.01], [4.66, 5.18, 41.0], [1.05, 5.18, 41.0], [4.65, 10.44, 41.0], [6.86, 6.5, 40.58], [6.05, 9.12, 40.58], [3.26, 9.12, 40.58], [2.45, 6.5, 40.58], [6.45, 2.55, 39.16], [2.86, 2.55, 39.16], [6.46, 7.81, 39.16], [2.85, 7.81, 39.16], [1.05, 1.22, 39.16], [4.65, 3.88, 39.16], [4.66, 7.07, 39.16], [1.05, 8.56, 39.16], [4.66, 0.64, 39.16], [1.05, 4.47, 39.16], [6.05, 9.12, 37.74], [6.86, 6.5, 37.74], [2.45, 6.5, 37.74], [3.26, 9.12, 37.74], [4.65, 5.19, 37.31], [1.05, 10.44, 37.31], [4.65, 10.44, 37.31], [1.05, 5.18, 37.31], [3.26, 1.24, 36.89], [2.45, 3.86, 36.89], [6.86, 3.86, 36.89], [6.05, 1.24, 36.88], [2.81, 7.7, 35.51], [6.5, 7.71, 35.52], [2.83, 2.61, 35.48], [6.47, 2.59, 35.51], [4.65, 6.43, 35.44], [1.06, 9.09, 35.51], [1.06, 1.79, 35.48], [4.65, 3.27, 35.48], [1.05, 5.79, 35.45], [4.68, 9.66, 35.48], [2.51, 3.79, 33.96], [3.28, 1.17, 34.16], [6.09, 1.18, 34.08], [6.82, 3.78, 34.02], [1.11, 10.51, 33.81], [4.65, 5.21, 33.62], [1.04, 5.08, 33.41], [4.64, 10.48, 33.72], [6.83, 6.39, 33.14], [6.11, 9.1, 33.24], [3.2, 9.1, 33.25], [2.42, 6.4, 33.12], [6.56, 2.34, 31.87], [2.82, 2.68, 31.46], [6.35, 7.88, 31.84], [2.9, 7.88, 31.82], [1.22, 1.2, 31.92], [5.0, 4.05, 31.41], [4.61, 6.99, 31.89], [1.02, 8.19, 31.55], [4.66, 0.64, 31.88], [0.94, 4.26, 31.72], [5.93, 8.98, 30.41], [3.26, 9.12, 30.45], [1.19, 0.03, 30.11], [4.7, 0.12, 30.0], [3.24, 1.19, 29.64], [6.26, 1.05, 29.78]], "relaxed_positions_A": [[2.71, 0.47, 7.2], [0.91, 1.48, 8.47], [2.7, 8.92, 8.48], [0.9, 3.92, 8.96], [0.9, 9.25, 10.08], [2.7, 3.63, 10.54], [0.9, 6.89, 10.66], [2.71, 1.26, 11.27], [2.7, 6.58, 12.25], [0.91, 1.61, 12.85], [2.7, 8.92, 12.96], [0.9, 3.96, 13.51], [0.9, 9.22, 14.56], [2.7, 3.66, 15.1], [0.9, 6.85, 15.17], [2.7, 1.3, 15.71], [2.7, 6.56, 16.76], [0.9, 1.59, 17.31], [2.7, 8.92, 17.37], [0.9, 3.96, 17.92], [0.9, 9.22, 18.97], [2.7, 3.66, 19.51], [0.9, 6.85, 19.58], [2.7, 1.3, 20.12], [2.7, 6.56, 21.17], [0.9, 1.59, 21.72], [2.7, 8.92, 21.78], [0.9, 3.96, 22.33], [0.9, 9.22, 23.37], [2.71, 3.71, 23.94], [0.91, 6.84, 23.97], [2.72, 1.43, 24.8], [2.72, 6.48, 25.54], [0.94, 1.77, 26.41], [2.74, 8.94, 26.04], [0.88, 4.2, 27.04], [0.92, 9.06, 27.56], [2.7, 4.04, 28.73], [0.8, 6.82, 28.13], [2.65, 6.31, 29.36], [6.31, 0.47, 7.2], [4.51, 1.48, 8.47], [6.31, 8.92, 8.48], [4.5, 3.92, 8.96], [4.5, 9.25, 10.08], [6.3, 3.63, 10.54], [4.5, 6.89, 10.66], [6.31, 1.26, 11.27], [6.31, 6.58, 12.25], [4.51, 1.61, 12.85], [6.3, 8.92, 12.96], [4.5, 3.96, 13.51], [4.5, 9.22, 14.56], [6.3, 3.66, 15.1], [4.5, 6.85, 15.17], [6.3, 1.3, 15.71], [6.3, 6.56, 16.76], [4.5, 1.59, 17.31], [6.3, 8.92, 17.37], [4.5, 3.96, 17.92], [4.5, 9.22, 18.97], [6.3, 3.66, 19.51], [4.5, 6.85, 19.58], [6.3, 1.3, 20.12], [6.3, 6.56, 21.17], [4.5, 1.59, 21.72], [6.3, 8.92, 21.78], [4.5, 3.96, 22.33], [4.5, 9.22, 23.37], [6.31, 3.71, 23.94], [4.51, 6.83, 23.94], [6.33, 1.43, 24.83], [6.3, 6.45, 25.5], [4.51, 1.75, 26.41], [6.28, 8.93, 26.08], [4.57, 4.13, 27.08], [4.49, 9.02, 27.61], [6.37, 3.71, 28.67], [4.55, 6.81, 28.17], [6.25, 5.08, 30.65], [3.08, 0.95, 48.75], [6.06, 0.95, 48.76], [0.97, 10.36, 48.26], [4.57, 0.0, 48.24], [5.93, 8.92, 47.97], [3.22, 8.92, 47.97], [6.41, 2.5, 46.63], [2.72, 2.5, 46.64], [6.29, 7.83, 46.46], [2.85, 7.83, 46.46], [0.97, 0.98, 46.47], [4.57, 3.53, 46.29], [4.57, 6.94, 46.64], [0.97, 7.94, 46.95], [4.57, 0.53, 46.44], [0.97, 4.15, 46.49], [6.03, 9.05, 45.08], [6.75, 6.34, 45.24], [2.39, 6.34, 45.25], [3.11, 9.05, 45.08], [4.57, 5.04, 44.72], [0.97, -0.01, 44.51], [4.57, 10.45, 44.58], [0.97, 5.01, 44.87], [3.15, 1.11, 44.22], [2.36, 3.75, 44.2], [6.78, 3.75, 44.2], [5.99, 1.11, 44.21], [2.77, 7.75, 42.81], [6.37, 7.75, 42.81], [2.77, 2.49, 42.81], [6.37, 2.49, 42.81], [4.57, 6.42, 42.81], [0.97, 9.08, 42.81], [0.97, 1.74, 42.81], [4.57, 3.24, 42.82], [0.97, 5.83, 42.81], [4.57, 9.66, 42.81], [2.36, 3.8, 41.39], [3.18, 1.18, 41.39], [5.97, 1.18, 41.39], [6.78, 3.8, 41.39], [0.97, 10.38, 40.97], [4.57, 5.12, 40.97], [0.97, 5.12, 40.97], [4.57, 10.38, 40.97], [6.78, 6.44, 40.54], [5.97, 9.06, 40.54], [3.17, 9.06, 40.54], [2.36, 6.44, 40.54], [6.37, 2.49, 39.12], [2.77, 2.49, 39.12], [6.37, 7.75, 39.12], [2.77, 7.75, 39.12], [0.97, 1.16, 39.12], [4.57, 3.82, 39.12], [4.57, 7.0, 39.12], [0.97, 8.49, 39.12], [4.57, 0.57, 39.12], [0.97, 4.4, 39.12], [5.97, 9.06, 37.7], [6.78, 6.44, 37.7], [2.36, 6.44, 37.7], [3.18, 9.06, 37.7], [4.57, 5.12, 37.28], [0.97, 10.38, 37.28], [4.57, 10.38, 37.28], [0.97, 5.12, 37.28], [3.17, 1.18, 36.85], [2.36, 3.8, 36.85], [6.78, 3.8, 36.85], [5.97, 1.18, 36.85], [2.74, 7.69, 35.47], [6.4, 7.68, 35.43], [2.75, 2.53, 35.42], [6.37, 2.51, 35.45], [4.56, 6.39, 35.42], [0.97, 9.04, 35.47], [0.97, 1.74, 35.45], [4.56, 3.23, 35.43], [0.98, 5.74, 35.41], [4.6, 9.6, 35.46], [2.4, 3.72, 33.88], [3.2, 1.11, 34.13], [6.0, 1.13, 34.04], [6.76, 3.74, 34.02], [1.04, 10.44, 33.76], [4.55, 5.16, 33.59], [0.93, 5.07, 33.44], [4.57, 10.38, 33.66], [6.75, 6.38, 33.19], [6.01, 9.03, 33.18], [3.11, 9.05, 33.24], [2.34, 6.33, 33.06], [6.44, 2.23, 31.85], [2.78, 2.64, 31.41], [6.28, 7.81, 31.74], [2.82, 7.83, 31.77], [1.16, 1.19, 31.89], [5.02, 4.04, 31.51], [4.53, 6.98, 31.88], [0.94, 8.22, 31.55], [4.56, 0.59, 31.85], [0.66, 4.32, 31.65], [5.85, 8.94, 30.36], [3.19, 9.09, 30.43], [1.12, -0.03, 30.1], [4.61, 0.08, 29.94], [3.16, 1.16, 29.6], [6.19, 0.98, 29.76]], "largest_force_eV_per_A": 0.057}, "notes_on_the_results": {"warnings": ["Ca₂Ta₂O₇'s bare levels, and so the dipole, are those of its partly filled plane, and may be far from a real surface's. So may the line-up, where the crystals hardly bond.", "The joined cell has rearranged, moving an atom of Ge in GeS by 1.6 Å, and another search could end elsewhere.", "The crystals have begun to react or mix, and the values include that. These atoms have lost at least half of their shortest bonds to their own crystal, and are bonded to the other: 1 Ge of GeS (from S to O)."]}, "run_times": ["structure search with the learned potential PET-MAD and D3 (190 atoms): 546 s on 16 vCPUs (AMD EPYC).", "r²SCAN+rVV10 potentials and edges of a bulk crystal in our DFT code, 2 runs (8 to 22 atoms): 6 to 8 s each on 16 vCPUs (AMD EPYC, Intel Xeon).", "HSE06 band edges of a bulk crystal in our DFT code (8 atoms): 6 s on 16 vCPUs (AMD EPYC).", "HSE06 band edges of a bulk crystal in our DFT code (22 atoms): 15 s on 60 vCPUs (Intel Xeon).", "r²SCAN+rVV10 relaxation of a slab in our DFT code, 3 runs (80 to 190 atoms): 109 to 1,276 s each on 16 vCPUs (Intel Xeon).", "r²SCAN+rVV10 single point of a slab in our DFT code, 3 runs (80 to 190 atoms): 70 to 248 s each on 16 vCPUs (Intel Xeon)."]}